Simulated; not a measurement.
{"property": "nucleation of a metal on a surface: a small cluster, flat against heaped", "metal": "Ta", "atoms": 3, "substrate": "bare AlN(10-10)", "series": ["Ta clusters on bare AlN(10-10), by the number of atoms", "Clusters of 3 atoms on bare AlN(10-10), by the metal", "Clusters of 3 Ta atoms, by the substrate"], "slab": "The slab was cut from the bulk crystal, with 4 bilayers and a bare, relaxed back. The lowest 2 are held. Its cell has 96 atoms.", "method": "Plane-wave PAW DFT, with a dipole correction, a 2×2 k-mesh and 0.03 eV of Gaussian smearing, from which the energies are extrapolated to none. r²SCAN+rVV10 (cutoff 510 eV) chose the structures. PBEsol (510 eV) and rev-vdW-DF2 (510 eV) relaxed those again wherever they give a value, with no wider search. All are on r²SCAN+rVV10's lattice. In the DFT code each final energy had a search for lower electronic states with collinear spins, which doesn't try every magnetic order. There is no spin–orbit, zero-point or thermal term, and no vibrations were calculated. The free atom is in each method's lowest state, which needn't be the real atom's.", "search": "The learned potentials PET-MAD-S v1.6.0 and PET-OMat-S v1.0.0 (with D3) and a third one relaxed 370 random, grown and altered starts, and any that split or came within 4.3 Å of its periodic image was dropped. r²SCAN+rVV10 at 450 eV on a 1×1 k-mesh shifted off Γ began to relax 14 of their low structures, and went on with 7, of which 3 had the full settings. A potential also chose some of the relaxations' steps, but every structure here ends on DFT's own forces (at most 0.06 eV/Å, or 0.08 in the other relaxed methods).", "definitions": "A cluster is heaped if an atom sits on top of others, or stands over 1.2 Å above one and clearly further from the slab, so an upright one counts. Any other is called flat, and can be tilted, puckered or even three-dimensional. Either may be a saddle. One under which a bond of the slab has parted counts apart, as reacted. Reactions, alloying and defects weren't searched for. But for their difference, the energies are of the lower of flat and heaped, and a positive binding is a gain.", "known_errors": "This method missed our own marks against measurements. In r²SCAN+rVV10, dimers' binding on metals had a median error of 47% (0.09 eV; always guessing the measured median gives 34%), too strong in 6 of 14, with the right sign in 10 of 11 changes over 0.1 eV. Lone atoms' binding, nearly all on metals, had a median error of 26% (0.53 eV; always guessing the measured median gives 15%), too strong in 21 of 26, with the right sign in 48 of 62 changes over 0.1 eV. Whether the flat cluster of six is the lower gave the observed wetting in 50 of 59 pairs, and wrongly said 'wets' in 9 and 'does not wet' in 0, while guessing that metals alone are wetted gets 50. No nitride, silica or passivated face was among these. A search of twice the effort from another seed, on 25 random pairs of this sort, ended over 0.1 eV lower for 8 of 129 structures and as much higher for 1 (by at most 1.2 eV, or 11% of that one's binding against free atoms). It found 6 forms that the first hadn't, and missed 3. With a denser mesh (and a metal one layer thicker) or a wider sheet, the binding per atom of 12 clusters of four against free atoms moved by at most 0.09 eV (2%). Heaped less flat moved by at most 0.11 eV (10% of its mean size), but for one case whose new search missed the lowest heap, by 2.0 eV.", "doubts": ["Some of these results are doubtful; see the notes after them."], "note": "Its flat form's atoms differ in height by 1.0 Å, so that form isn't a level layer.", "energies_eV": {"heaped less flat, for the whole cluster (positive if flat is lower)": {"r²SCAN+rVV10": 1.86, "PBEsol": 1.83, "rev-vdW-DF2": 1.59}, "binding per atom, against lone adatoms": {"r²SCAN+rVV10": 1.25}, "binding of the last atom, against a lone adatom": {"r²SCAN+rVV10": 2.55}, "energy per atom over the bulk metal": {"r²SCAN+rVV10": 2.41, "PBEsol": 2.42, "rev-vdW-DF2": 2.33}, "binding per atom, against free atoms": {"r²SCAN+rVV10": 5.89, "PBEsol": 6.51, "rev-vdW-DF2": 5.92}}, "agreement_on_the_sign": {"heaped less flat, for the whole cluster (positive if flat is lower)": "all 3 methods agree"}, "structures_in_r²SCAN+rVV10": {"surface_cell_ang": [[10.56, 0.0], [-4.69, 8.77]], "flat": {"shape": "planar", "raised_atoms": 0, "distances_between_neighbours_ang": [2.46, 2.46], "each_atom's_nearest_in_the_slab_ang": ["N 2.07, N 2.14", "Al 2.77, Al 2.77", "N 2.04, N 2.06"], "heights_over_the_clean_slab's_highest_atom_but_H_ang": [1.5, 2.53, 1.53], "largest_move_of_a_slab_atom_but_H_ang": 0.47, "bader_charge_e": 0.76, "atoms'_Hirshfeld_moments_muB": [-1.1, -0.5, 0.8], "moment_of_the_cell_muB": -1.0, "highest_filled_and_lowest_empty_level_on_the_mesh_from_the_vacuum_eV": [-3.68, -3.18], "binding_within_the_cluster_lifted_off_and_frozen_eV": 6.31, "binding_of_that_frozen_cluster_to_the_slab_eV": 11.36, "distance_to_its_periodic_image_ang": 5.5, "atoms_from_its_middle_ang": ["Ta 1.09 -1.95 -0.35", "Ta -0.01 -0.01 0.67", "Ta -1.09 1.96 -0.32"], "nearest_slab_atoms_ang": ["N -2.39 1.41 -1.79", "N 0.13 2.77 -1.77", "N 2.49 -1.60 -1.83", "N -0.05 -2.98 -1.84", "Al 0.90 -1.75 -2.93", "Al -1.42 2.64 -2.87", "Al -1.43 -0.36 -1.68", "Al 1.06 0.98 -1.68", "Al 3.36 -3.28 -1.82", "Al 0.84 -4.65 -1.77", "N 0.05 -0.12 -2.87"]}, "heaped": {"shape": "planar", "raised_atoms": 1, "distances_between_neighbours_ang": [2.42, 2.68, 2.7], "each_atom's_nearest_in_the_slab_ang": ["Al 2.62, Al 2.64, N 2.75, N 2.75, N 2.79, Al 2.86", "N 2.11, N 2.11", "Al 4.10"], "heights_over_the_clean_slab's_highest_atom_but_H_ang": [1.65, 1.57, 3.77], "largest_move_of_a_slab_atom_but_H_ang": 0.24, "bader_charge_e": 0.52, "atoms'_Hirshfeld_moments_muB": [-0.1, -0.2, 0.7], "moment_of_the_cell_muB": 1.0, "highest_filled_and_lowest_empty_level_on_the_mesh_from_the_vacuum_eV": [-3.71, -2.88], "binding_within_the_cluster_lifted_off_and_frozen_eV": 8.78, "binding_of_that_frozen_cluster_to_the_slab_eV": 7.03, "distance_to_its_periodic_image_ang": 7.2, "atoms_from_its_middle_ang": ["Ta 0.59 -1.14 -0.68", "Ta -0.70 1.23 -0.76", "Ta 0.10 -0.08 1.44"], "nearest_slab_atoms_ang": ["N 0.35 2.32 -2.24", "N -2.20 0.97 -2.23", "Al 1.33 0.69 -2.40", "Al -1.38 -0.76 -2.39", "N 2.68 -1.94 -2.27", "N 0.25 -0.57 -3.35", "Al -1.25 2.25 -3.26", "N 0.05 -3.35 -2.29", "Al 1.14 -2.22 -3.27"]}}, "lone_adatom": {"binding_against_the_free_atom_eV": {"r²SCAN+rVV10": 4.64}, "in_r²SCAN+rVV10": {"each_atom's_nearest_in_the_slab_ang": ["N 1.96, N 2.07"], "heights_over_the_clean_slab's_highest_atom_but_H_ang": [1.46], "largest_move_of_a_slab_atom_but_H_ang": 0.53, "bader_charge_e": 0.41, "atoms'_Hirshfeld_moments_muB": [0.8], "moment_of_the_cell_muB": 1.0, "highest_filled_and_lowest_empty_level_on_the_mesh_from_the_vacuum_eV": [-3.84, -2.94]}}, "free_atom's_unpaired_electrons": {"r²SCAN+rVV10": 3.0, "PBEsol": 3.0, "rev-vdW-DF2": 3.0, "HSE06+D3(BJ)": 3.0}, "bulk_metal_cohesive_energy_eV": {"r²SCAN+rVV10": 8.3, "PBEsol": 8.93, "rev-vdW-DF2": 8.26}, "clean_slab_in_r²SCAN+rVV10": {"band_edges_from_the_vacuum_on_a_2x2_mesh_through_Gamma_eV": [-5.83, -2.68]}, "other_runs": "Those of the lone adatom, the clean slab and the other references are in this pair's record of two atoms, and each smaller cluster's in its own.", "notes_on_the_results": {"doubts": ["With 2 Ta a reacted structure lies lower in r²SCAN+rVV10, so the intact ones that the energies use are only metastable."]}, "run_times": ["relaxations with a learned potential, and not DFT, 4 runs (99 atoms): 1 to 16 s each on one shared H100.", "search for a cluster's structures on the learned potential PET-MAD-S v1.6.0 (99 atoms): 495 s on 8 vCPUs (AMD EPYC).", "search for a cluster's structures on the learned potential PET-OMat-S v1.0.0 (99 atoms): 392 s on 8 vCPUs (Intel Xeon).", "r²SCAN+rVV10 points of a first look at a cluster, in the DFT code, 7 runs (99 atoms): 255 to 577 s each on 8 vCPUs (AMD EPYC 9755, Intel Xeon).", "r²SCAN+rVV10 points of a first look at a cluster (first steps chosen on PET-MAD-S v1.6.0, corrected to them), in the DFT code, 4 runs (99 atoms): 211 to 400 s each on 8 vCPUs (AMD EPYC 9755, Intel Xeon).", "r²SCAN+rVV10 points of a first look at a cluster (first steps chosen on PET-OMat-S v1.0.0, corrected to them), in the DFT code, 3 runs (99 atoms): 282 to 500 s each on 8 vCPUs (AMD EPYC 9755, Intel Xeon).", "r²SCAN+rVV10 points that relax a cluster, in the DFT code, 3 runs (99 atoms): 75 to 324 s each on 8 vCPUs (AMD EPYC 9755).", "r²SCAN+rVV10 points that relax a cluster (first steps chosen on PET-MAD-S v1.6.0, corrected to them), in the DFT code, 4 runs (99 atoms): 256 to 530 s each on 8 vCPUs (AMD EPYC 9755, Intel Xeon).", "r²SCAN+rVV10 points that relax a cluster, with the search for lower states, in the DFT code, 2 runs (99 atoms): 250 to 1,371 s each on 16 vCPUs (AMD EPYC, AMD EPYC 9755).", "r²SCAN+rVV10 points that relax a cluster, with the search for lower states (first steps chosen on PET-MAD-S v1.6.0, corrected to them), in the DFT code (99 atoms): 534 s on 16 vCPUs (AMD EPYC 9R45).", "PBEsol points that relax a cluster, with the search for lower states, in the DFT code (99 atoms): 515 s on 16 vCPUs (AMD EPYC 9755).", "rev-vdW-DF2 points that relax a cluster, with the search for lower states, in the DFT code (99 atoms): 398 s on 16 vCPUs (Intel Xeon).", "r²SCAN+rVV10 single points of a cluster lifted off its slab, with the search for lower states, in the DFT code, 2 runs (3 atoms): 562 to 1,167 s each on 8 vCPUs (Intel Xeon).", "PBEsol points that relax a cluster, with the search for lower states (first steps chosen on PET-MAD-S v1.6.0, corrected to them), in the DFT code (99 atoms): 176 s on 16 vCPUs (AMD EPYC).", "rev-vdW-DF2 points that relax a cluster, with the search for lower states (first steps chosen on PET-MAD-S v1.6.0, corrected to them), in the DFT code (99 atoms): 569 s on 16 vCPUs (Intel Xeon)."]}